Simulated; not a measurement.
{"formula": "FrGdHgSe3", "space_group": "Cmcm", "property": "relaxed structure and formation energy", "method": {"name": "r²SCAN+rVV10", "program": "dft", "known_error": "On compounds with a large volume per atom in our tests, it missed measured formation enthalpies by 0.06 eV per atom and volumes by 1.7% on average."}, "notes": ["DFT took every step of the relaxation. No distortion of lower symmetry was looked for, except any that an order of spins or orbitals brings, so the crystal may be unstable against one.", "The values with spin–orbit coupling rest on a further run, with no atom moved and the spins started along c. All the others leave it out.", "The hull is built from a list of measured and predicted phases of these elements, in the same method. Most of those were relaxed by a learned potential and then loosely by DFT, which in a few left the potential's cell as it was.", "A label such as Se1 counts that element's sites, in the structure's order.", "Our list of phases has no other structure of this formula, so none was compared.", "Nearly all the compounds of Fr from which the hull is built are copies of like elements' compounds, so a missing competing phase is likelier than usual.", "Francium has no stable isotope, so this crystal is radioactive.", "Its gap is called direct or indirect in the zone of the magnetic cell, which is twice as large as the crystal's primitive cell and folds its bands.", "The gap in r²SCAN+rVV10 is typically 20 to 30% too narrow, by our tests.", "With spin–orbit coupling a gap in r²SCAN+rVV10 is usually too narrow, so it needn't be nearer the real one than the gap without.", "r²SCAN+rVV10 can choose the wrong magnetic order, or give one to a crystal that really has none."], "caution": "Some of these results are doubtful; see the notes after them.", "values": {"formation_energy_eV_per_atom": -1.429, "energy_above_hull_meV_per_atom": 0, "band_gap_eV": 1.78, "gap_is_direct": true, "least_direct_gap_eV": 1.78, "density_g_per_cm3": 7.08, "volume_Å3_per_atom": 31.95, "magnetic_order": "antiferromagnetic", "kind_of_order_is_decided_in_this_method": true, "net_moment_μB_per_formula_unit": 0.0, "formation_energy_with_spin_orbit_eV_per_atom": -1.438, "band_gap_with_spin_orbit_eV": 1.67, "dimensions_of_bonding": 3, "is_polar": false, "nearest_neighbours_Å": {"Hg–Se": 2.6, "Gd–Se": 2.93, "Fr–Se": 3.67}, "neighbours": {"Fr": "8 Se (2 at 3.67, 2 at 3.79 and 4 at 3.84 Å)", "Gd": "6 Se at 2.93 Å [GdSe₆ octahedron, angles 86 to 94°]", "Hg": "4 Se (2 at 2.60 and 2 at 2.74 Å) [HgSe₄ tetrahedron, angles 103 to 126°]", "Se1": "2 Hg at 2.74 Å, 2 Gd at 2.93 Å and 2 Fr at 3.67 Å", "Se2": "1 Hg at 2.60 Å, 2 Gd at 2.93 Å and 3 Fr (1 at 3.79 and 2 at 3.84 Å)"}, "shortest_distances_of_other_pairs_Å": {"Gd–Hg": 3.59, "Fr–Hg": 3.99}, "lowest_mixture_of_other_formulas": [{"formula": "FrGd3Se5", "space_group": "Pnma", "share_of_atoms": 0.5, "formation_energy_eV_per_atom": -2.087, "structure_is_by_analogy": true}, {"formula": "Fr2Hg3Se4", "space_group": "Ibam", "share_of_atoms": 0.5, "formation_energy_eV_per_atom": -0.727, "structure_is_by_analogy": true}], "energy_above_that_mixture_meV_per_atom": -22}, "structure": {"cell": {"a": 4.277, "b": 16.136, "c": 11.111}, "sites": [["Fr", "4c", 0, 0.257, 0.25], ["Gd", "4a", 0, 0, 0], ["Hg", "4c", 0, 0.548, 0.25], ["Se", "4c", 0, 0.9417, 0.25], ["Se", "8f", 0, 0.3793, 0.5414]], "relaxed_in": "r²SCAN+rVV10", "before_relaxation": {"source": "a guess, made by putting other elements into another crystal's structure, with its cell estimated from like compounds, by learned potentials and a fit to DFT's volumes", "space_group": "Cmcm", "cell": {"a": 4.345, "b": 16.363, "c": 11.251}, "sites": [["Fr", "4c", 0, 0.2554, 0.25], ["Gd", "4a", 0, 0, 0], ["Hg", "4c", 0, 0.5434, 0.25], ["Se", "4c", 0, 0.9383, 0.25], ["Se", "8f", 0, 0.3807, 0.5439]]}}, "notes_on_the_results": {"notes": ["Through its 6 Se, Gd shares edges with 2 Gd and 4 Hg, and corners with 2 Gd (Gd–Se–Gd 143°). Through its 4 Se, Hg shares edges with 4 Gd, and corners with 2 Hg (Hg–Se–Hg 103°). That count leaves out Fr.", "The formation energy is relative to bcc Fr (a calculated form, as the solid has never been made), ferromagnetic hcp Gd, solid Hg and trigonal Se.", "The relaxed crystal is itself among the listed phases, one built by analogy with a form of CsGdHgSe₃.", "Its band edges weren't searched for again with spin–orbit coupling, so its gap with that may be too wide."]}, "run_times": {"relaxation_and_ground_state": ["r²SCAN+rVV10 single point, 7 runs (spin-polarised): from 1.9 min (12 atoms, 24 k-points, light settings) to 9.1 min (24 atoms, 12 k-points, light settings) on 4 vCPUs (Intel Xeon), summing to 31 min.", "r²SCAN+rVV10 single point, 8 runs (spin-polarised): from 37 s (24 atoms, 12 k-points, light settings) to 3.5 min (24 atoms, 72 k-points) on 16 vCPUs, summing to 13 min.", "r²SCAN+rVV10 relaxation (12 atoms, 24 k-points, spin-polarised, 8 steps): 2.6 min on 16 vCPUs (Intel Xeon).", "r²SCAN+rVV10 single point with band energies, 3 runs (24 atoms, spin-polarised): from 2.4 min (8 k-points, bands at 13 k-points) to 7.8 min (72 k-points, bands at 62 k-points) on 16 vCPUs (Intel Xeon), summing to 17 min.", "r²SCAN+rVV10+SOC single point with band energies (24 atoms, 8 k-points, bands at 13 k-points): 24 min on 16 vCPUs (Intel Xeon).", "Together these used 17 vCPU-hours."]}}